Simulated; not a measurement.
{"formula": "BePo", "space_group": "P6_3mc", "property": "band gap", "method": {"name": "HSE06, without phonons or spin–orbit coupling, but for the values that name the coupling", "program": "dft", "known_error": "We have no test against measurement on compounds of Po or At, and in our tests on 56 of Tl, Pb or Bi, HSE06 without spin–orbit coupling missed the measured gap by 0.5 eV on average, and was usually too wide."}, "notes": ["HSE06's band edges were sought on its k-mesh, at points where the ground state's bands lie at or near their edges, and where its own levels pointed to a narrower gap. So a place that symmetry doesn't fix is usually taken from those bands, and is only rough.", "The change that spin–orbit coupling makes to the gap is from HSE06 made self-consistent with it.", "In our tests on 16 gaps under 4 eV, HSE06 with the coupling was 0.2 eV narrower than measured on average, and it can be 1 eV narrower in an ionic crystal.", "Coordinates of k are in the reciprocal axes of the conventional cell.", "The remaining notes are on the crystal's structure and ground state.", "Nearly all the compounds of Po from which the hull is built are copies of like elements' compounds, so a missing competing phase is likelier than usual."], "structure": {"cell": {"a": 4.119, "c": 6.797}, "sites": [["Be", "2b", "1/3", "2/3", 0], ["Po", "2b", "1/3", "2/3", 0.3735]], "relaxed_in": "r²SCAN+rVV10", "starting_structure": "a guess, made by putting other elements into another crystal's structure, with its cell estimated from like compounds, by learned potentials and a fit to DFT's volumes"}, "values": {"band_gap_eV": 2.38, "gap_type": "indirect", "valence_top_at": "Γ", "conduction_bottom_at": "near k = (0.49, 0, 0.39)", "least_direct_gap_eV": 2.47, "least_direct_gap_at": "Γ", "band_gap_with_spin_orbit_eV": 1.51, "least_direct_gap_with_spin_orbit_eV": 1.61}, "ground_state": {"method": "r²SCAN+rVV10", "program": "dft", "energy_above_hull_meV_per_atom": 6, "band_gap_eV": 2.06, "band_gap_with_spin_orbit_eV": 1.25, "magnetic_order": "none"}, "notes_on_the_results": {"notes": ["The remaining notes are on the crystal's structure and ground state.", "The crystal lies 6 meV per atom above another structure of this formula, one built by analogy with a form of BeTe, in space group F-43m."]}, "run_times": {"this_property": ["HSE06 single point with band energies, 2 runs (4 atoms): 14 s (144 k-points, bands at 1 k-point) and 22 s (48 k-points, bands at 2 k-points) on 16 vCPUs (Intel Xeon).", "HSE06+SOC single point with band energies (4 atoms, 48 k-points, bands at 2 k-points): 47 s on 16 vCPUs (Intel Xeon).", "Together these used 22 vCPU-minutes."]}}